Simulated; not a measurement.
{"series": "Adsorption of Mo(NMe2)4 on H-ended (100) faces", "what_changes": "the semiconductor", "about": "These values are gathered from the members' own records, and the series may have further members that aren't given here. A pair of members is compared in the methods that have both. The methods disagree on it if two put it in opposite orders, each by more than any stated margin, and it's otherwise too close to tell if one is within that margin. Signs are counted likewise. A percentage is null where the mean size is within the margin. Agreement between methods doesn't show that they're right.", "quantities": [{"quantity": "adsorption energy, in eV", "methods_and_checks": ["Plane-wave PAW DFT, with one adsorbate in a periodic slab's cell. A learned potential proposed the poses, r²SCAN+rVV10 relaxed the best, and the other functionals took its lowest structure, which they relaxed again on metals and left as it was elsewhere, so another form may be lower in them. Each value is for the lowest structure found in which the adsorbate stays whole, counted from the clean slab and the free adsorbate, and is negative for binding. A member that reacted in every start, or in effect in its lowest structure, is missing. Reactions weren't searched for and no barrier was calculated, so a member with no remark on a lower product may be only metastable too. Members can also differ in their cell, as each one's coverage shows, and unlike surfaces in their slab's thickness and in how fully they're ended."], "members": [{"member": "diamond(100)-(2×1), with one H on each dimer atom", "note": "1.0 per nm²; no bond to the surface; its class is unchecked against measurements", "r²SCAN+rVV10": -0.63, "rev-vdW-DF2": -0.53, "RPBE-D3": -0.61, "HSE06-D3": -0.67, "ωB97M-V": -0.75}, {"member": "Si(100)-(2×1), with one H on each dimer atom", "note": "0.8 per nm²; no bond to the surface; its class is unchecked against measurements; its own record has a doubt", "r²SCAN+rVV10": -0.71, "rev-vdW-DF2": -0.7, "RPBE-D3": -0.69, "HSE06-D3": -0.85}, {"member": "Si₀.₅Ge₀.₅(100)-(2×1), with one H on each dimer atom", "note": "0.8 per nm²; no bond to the surface; its class is unchecked against measurements; its own record has a doubt", "r²SCAN+rVV10": -0.73, "rev-vdW-DF2": -0.68, "RPBE-D3": -0.7, "HSE06-D3": -0.89}], "agreement": {"margin": 0.05, "all methods": {"on_each_member's_sign": {"agree": 3, "disagree": 0}, "on_each_pair's_order": {"agree": 2, "disagree": 0, "too_close_to_tell": 1}}, "rev-vdW-DF2 against r²SCAN+rVV10": {"on_each_member's_sign": {"agree": 3, "disagree": 0}, "on_each_pair's_order": {"agree": 2, "disagree": 0, "too_close_to_tell": 1}, "mean_difference": 0.0533, "mean_absolute_difference_as_percent_of_the_mean_size": 7.7, "mean_absolute_difference_in_changes_between_members_as_percent_of_their_mean_size": 90.0}, "RPBE-D3 against r²SCAN+rVV10": {"on_each_member's_sign": {"agree": 3, "disagree": 0}, "on_each_pair's_order": {"agree": 2, "disagree": 0, "too_close_to_tell": 1}, "mean_difference": 0.0233, "mean_absolute_difference_as_percent_of_the_mean_size": 3.4, "mean_absolute_difference_in_changes_between_members_as_percent_of_their_mean_size": 10.0}, "HSE06-D3 against r²SCAN+rVV10": {"on_each_member's_sign": {"agree": 3, "disagree": 0}, "on_each_pair's_order": {"agree": 2, "disagree": 0, "too_close_to_tell": 1}, "mean_difference": -0.113, "mean_absolute_difference_as_percent_of_the_mean_size": 16.4, "mean_absolute_difference_in_changes_between_members_as_percent_of_their_mean_size": 120.0}}}]}